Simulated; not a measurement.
{"series": "Ordered monolayers: R = pentafluorophenyl; α-quartz SiO₂(0001) with 9.7 geminal silanols per nm²; 2.44 molecules per nm²", "what_changes": "the head", "about": "These values are gathered from the members' own records, and the series may have further members that aren't given here. A pair of members is compared in the methods that have both. The methods disagree on it if two put it in opposite orders, each by more than any stated margin, and it's otherwise too close to tell if one is within that margin. Signs are counted likewise. A percentage is null where the mean size is within the margin. Agreement between methods doesn't show that they're right.", "quantities": [{"quantity": "the energy of the equation, per molecule, in eV", "methods_and_checks": ["Plane-wave PAW DFT in VASP 6.6.1, at 0 K with no vibrations. rev-vdW-DF2 relaxed the structures, and r²SCAN+rVV10, optB88-vdW and BEEF-vdW are single points on those. These calculations missed our marks against measured monolayers, as their changes of work function are off by 69 to 87%, mostly too negative, and their energies are unchecked. A second, harder search of 55 random layers found a packing over 0.1 eV lower for 3 of them, by up to 0.3 eV (16%). It moved their changes of work function, which depend strongly on the packing, by about 0.14 eV (12%) on average, and by up to 1.6 eV."], "members": [{"member": "O–H* + R–Si(OH)₃ → O–Si(OH)₂R* + H₂O", "rev-vdW-DF2": -0.72, "r²SCAN+rVV10": -0.84, "optB88-vdW": -0.98, "BEEF-vdW": -0.56}, {"member": "O–H* + R–SiMe₂(NMe₂) → O–SiMe₂R* + HNMe₂", "note": "This layer is overcrowded: in rev-vdW-DF2 that of 1.95 per nm², at -0.78 eV a molecule, is lower even per area.", "rev-vdW-DF2": -0.56, "r²SCAN+rVV10": -0.74, "optB88-vdW": -0.87, "BEEF-vdW": -0.42}], "agreement": {"margin": 0.1, "all methods": {"on_each_member's_sign": {"agree": 2, "disagree": 0}, "on_each_pair's_order": {"agree": 0, "disagree": 0, "too_close_to_tell": 1}}, "r²SCAN+rVV10 against rev-vdW-DF2": {"on_each_member's_sign": {"agree": 2, "disagree": 0}, "on_each_pair's_order": {"agree": 0, "disagree": 0, "too_close_to_tell": 1}, "mean_difference": -0.15, "mean_absolute_difference_as_percent_of_the_mean_size": 23.4, "mean_absolute_difference_in_changes_between_members_as_percent_of_their_mean_size": 37.5}, "optB88-vdW against rev-vdW-DF2": {"on_each_member's_sign": {"agree": 2, "disagree": 0}, "on_each_pair's_order": {"agree": 1, "disagree": 0}, "mean_difference": -0.285, "mean_absolute_difference_as_percent_of_the_mean_size": 44.5, "mean_absolute_difference_in_changes_between_members_as_percent_of_their_mean_size": 31.2}, "BEEF-vdW against rev-vdW-DF2": {"on_each_member's_sign": {"agree": 2, "disagree": 0}, "on_each_pair's_order": {"agree": 1, "disagree": 0}, "mean_difference": 0.15, "mean_absolute_difference_as_percent_of_the_mean_size": 23.4, "mean_absolute_difference_in_changes_between_members_as_percent_of_their_mean_size": 12.5}}}, {"quantity": "the change of work function, in eV", "methods_and_checks": ["Plane-wave PAW DFT in VASP 6.6.1, at 0 K with no vibrations. rev-vdW-DF2 relaxed the structures, and r²SCAN+rVV10, optB88-vdW and BEEF-vdW are single points on those. These calculations missed our marks against measured monolayers, as their changes of work function are off by 69 to 87%, mostly too negative, and their energies are unchecked. A second, harder search of 55 random layers found a packing over 0.1 eV lower for 3 of them, by up to 0.3 eV (16%). It moved their changes of work function, which depend strongly on the packing, by about 0.14 eV (12%) on average, and by up to 1.6 eV."], "members": [{"member": "O–H* + R–Si(OH)₃ → O–Si(OH)₂R* + H₂O", "rev-vdW-DF2": 0.1, "r²SCAN+rVV10": 0.09, "optB88-vdW": 0.1, "BEEF-vdW": 0.11}, {"member": "O–H* + R–SiMe₂(NMe₂) → O–SiMe₂R* + HNMe₂", "note": "This layer is overcrowded: in rev-vdW-DF2 that of 1.95 per nm², at -0.78 eV a molecule, is lower even per area.", "rev-vdW-DF2": -0.1, "r²SCAN+rVV10": -0.11, "optB88-vdW": -0.09, "BEEF-vdW": -0.08}], "agreement": {"margin": 0.3, "all methods": {"on_each_member's_sign": {"agree": 0, "disagree": 0, "too_close_to_tell": 2}, "on_each_pair's_order": {"agree": 0, "disagree": 0, "too_close_to_tell": 1}}, "r²SCAN+rVV10 against rev-vdW-DF2": {"on_each_member's_sign": {"agree": 0, "disagree": 0, "too_close_to_tell": 2}, "on_each_pair's_order": {"agree": 0, "disagree": 0, "too_close_to_tell": 1}, "mean_difference": -0.01, "mean_absolute_difference_as_percent_of_the_mean_size": null, "mean_absolute_difference_in_changes_between_members_as_percent_of_their_mean_size": null}, "optB88-vdW against rev-vdW-DF2": {"on_each_member's_sign": {"agree": 0, "disagree": 0, "too_close_to_tell": 2}, "on_each_pair's_order": {"agree": 0, "disagree": 0, "too_close_to_tell": 1}, "mean_difference": 0.005, "mean_absolute_difference_as_percent_of_the_mean_size": null, "mean_absolute_difference_in_changes_between_members_as_percent_of_their_mean_size": null}, "BEEF-vdW against rev-vdW-DF2": {"on_each_member's_sign": {"agree": 0, "disagree": 0, "too_close_to_tell": 2}, "on_each_pair's_order": {"agree": 0, "disagree": 0, "too_close_to_tell": 1}, "mean_difference": 0.015, "mean_absolute_difference_as_percent_of_the_mean_size": null, "mean_absolute_difference_in_changes_between_members_as_percent_of_their_mean_size": null}}}]}